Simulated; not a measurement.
{"material": "Pnma CaTiO₃(010) on P4₂/nmc HfO₂(100)", "family": "junctions of semiconductors and insulators", "design": {"substrate": "HfO2 P4_2/nmc", "film": "CaTiO3", "fit": 1}, "method": "One abrupt interface between two stoichiometric slabs in vacuum, at 0 K, with the film strained to the substrate. Indices are on the axes of each space group's standard setting. Each crystal was relaxed beforehand in r²SCAN+rVV10 in VASP. The learned potential PET-MAD ranked its faces and endings, and with D3 chose the arrangement, and but for magnetic metals and some other magnets set the film's thinning and inner displacements and each slab's far face, which DFT holds as they are. r²SCAN+rVV10 in our DFT code (PAW, 480 eV, dipole correction) relaxed up to 6 Å on each side of the interface, and the same atoms of each slab alone, for up to three pairs of endings. The values are those of the pair with the highest work of separation less the cost of its two cuts, which is the potential's less what the bare slabs gain in DFT. Band edges are those of the unstrained bulk crystals in HSE06, plus any spin–orbit shift from r²SCAN in VASP, lined up by the atoms' potentials in each slab's middle, and followed to the interface along any field there.", "check_against_measurements": {"summary": "The valence offsets were compared with published measurements on 103 pairs, whatever face was measured, and the conduction offsets on 40, many of them derived from measured gaps. They were 0.91 and 0.93 eV off (root mean square). Half of the valence offsets were within 0.38 eV, but 19 missed by over 1 eV, and the worst by 3.9 eV. Sorted afterwards, those with a face that is said to be made neutral by a partly filled plane, or with a warning of a field, did no better than predicting no change, and those with a gap of over 6 eV were about 1.2 eV off. The work and the dipole are unchecked. About a fifth of the library was added after this comparison: most of its magnets, ordered alloys and semimetals, every crystal of over 24 atoms, and those with Pr, Nd or a noble gas.", "properties": {"valence offset": {"bar": "missed, with a mean error in a change of 0.92 eV, against a bar of 0.35 and 1.76 for predicting no change", "least_change_taken_as_resolved": "0.95 eV"}, "conduction offset": {"bar": "missed, with a mean error in a change of 0.70 eV, against a bar of 0.35 and 1.42 for predicting no change", "least_change_taken_as_resolved": "0.95 eV"}}}, "warnings": ["Nothing tests how far the two crystals would react in time, or whether this interface could be grown. Other faces, endings or oxygen contents can give very different values."], "caution": "Some of these results are doubtful; see the notes after them.", "substrate": {"formula": "HfO2", "space_group": "P4_2/nmc", "lattice_lengths_A": [3.564, 3.564, 5.152], "face": "(100)", "cells_in_the_ending": 1, "outer_planes_before_relaxing": "HfO₂, HfO₂ at 1.8 Å", "on_the_relaxed_bare_face": "each element's outermost atom lies at a depth of 0.0 Å for O and 0.3 Å for Hf", "hse06_gap_eV": 6.3, "r2scan_rvv10_gap_without_spin_orbit_coupling_eV": 5.16, "spin_orbit_coupling_included": true, "bare_ionisation_energy_eV": 7.18, "bare_electron_affinity_eV": 0.88}, "film": {"formula": "CaTiO3", "space_group": "Pnma", "lattice_lengths_A": [5.444, 7.62, 5.363], "face": "(010)", "cells_in_the_ending": 1, "outer_planes_before_relaxing": "O₂, Ti₂ at 0.3 Å, O₂ at 0.6 Å, Ca₂O₂ at 2.2 Å", "on_the_relaxed_bare_face": "each element's outermost atom lies at a depth of 0.0 Å for O, 0.4 Å for Ti and 2.1 Å for Ca", "note": "The lattice lengths are the unstrained crystal's, and the bare levels the strained film's.", "hse06_gap_eV": 3.93, "r2scan_rvv10_gap_without_spin_orbit_coupling_eV": 2.82, "spin_orbit_coupling_included": false, "bare_ionisation_energy_eV": 7.74, "bare_electron_affinity_eV": 3.81}, "fit": "2 cells of CaTiO₃(010) on 3 of HfO₂(100), with [001] along [001], in 55.1 Å² and 199 atoms; the film is strained by −1.8% and −3.9% in the plane and +2.2% along its normal", "values": {"valence_offset_eV": 0.42, "conduction_offset_eV": -1.96, "work_of_separation_J_per_m2": 1.96, "shortest_distance_across_A": 1.89, "interface_dipole_eV": 0.97, "alignment": "straddling (type I), with the lower conduction edge in CaTiO₃ and the higher valence edge in CaTiO₃"}, "standard_errors": {}, "definitions": {"valence_offset_eV": "The film's valence edge less the substrate's.", "conduction_offset_eV": "The film's conduction edge less the substrate's.", "work_of_separation_J_per_m2": "The energy to part the interface into two relaxed slabs, with the film still strained.", "shortest_distance_across_A": "The shortest distance between an atom of the substrate and one of the film.", "interface_dipole_eV": "How far joining raises the film's levels against the substrate's, from where a common vacuum level puts them."}, "search": ["the learned potential PET-MAD, with D3's dispersion, relaxed 32 placings of 2 pairs of endings, and has a work of separation of 2.03 J/m² for this one", "HfO₂ ends, before relaxing and in one cell of its face, in HfO₂, HfO₂ at 1.8 Å", "CaTiO₃ ends, before relaxing and in one cell of its face, in O₂, Ti₂ at 0.3 Å, O₂ at 0.6 Å, Ca₂O₂ at 2.2 Å"], "other_endings": ["in the same DFT with CaTiO₃ ending in Ca₂O₂, O₂ at 1.6 Å, Ti₂ at 1.9 Å, O₂ at 2.2 Å, which ranks 0.59 J/m² behind: valence offset −0.09 eV, conduction offset −2.47 eV, dipole −2.19 eV and work of separation 1.36 J/m², with a bare ionisation energy of 5.09 eV for CaTiO₃ and O–Hf nearest across (its joined cell's furthest atom, of O, moved 1.04 Å; less sure, for a field in a slab and the start of a reaction or of mixing)"], "bonding": "shortest distance across 1.89 Å (Ti–O, the film's atom first); contacts within 1.17 times their covalent radii and 0.7 Å of both atoms' shortest: Ti–O 5.4 per nm² at 1.89–2.05 Å, O–Hf 7.3 per nm² at 2.10–2.34 Å", "structure": {"cell_A": [[0.0, 5.152, 0.0], [-10.693, 0.0, 0.0], [0.0, 0.0, 51.2]], "symbols": "Hf O O Hf O O Hf O O Hf O O Hf O O Hf O O Hf O O Hf O O Hf O O Hf O O Hf O O Hf O O Hf O O Hf O O Hf O O Hf O O Hf O O Hf O O Hf O O Hf O O Hf O O Hf O O Hf O O Hf O O Hf O O Hf O O Hf O O Hf O O Hf O O Hf O O Hf O O Hf O O Hf O O Ca Ca O O O O Ti Ti O O Ca Ca O O O O Ti Ti O O Ca Ca O O O O Ti Ti O O Ca Ca O O O O Ti Ti O O Ca Ca O O O O Ti Ti O O Ca Ca O O O O Ti Ti O O Ca Ca O O O O Ti Ti O O Ca Ca O O O O Ti Ti O O Ca Ca O O O O Ti Ti O O Ca Ca O O O O Ti Ti O O", "substrate_atoms": 99, "positions_from_the_learned_potential_A": [[-7.13, 2.05, 7.01], [-5.35, 0.91, 6.67], [-5.35, 3.34, 6.73], [-5.35, 4.68, 8.27], [-7.13, 0.69, 8.52], [-7.13, 3.31, 8.56], [-7.13, 2.52, 10.5], [-5.35, 1.57, 10.49], [-5.35, 4.14, 10.33], [-5.35, 0.0, 12.17], [-7.13, 1.04, 12.17], [-7.13, 3.61, 12.17], [-7.13, 2.58, 13.95], [-5.35, 1.54, 13.95], [-5.35, 4.11, 13.95], [-5.35, 0.0, 15.73], [-7.13, 1.04, 15.73], [-7.13, 3.61, 15.73], [-7.13, 2.58, 17.52], [-5.35, 1.54, 17.52], [-5.35, 4.11, 17.52], [-5.35, 0.0, 19.3], [-7.13, 1.04, 19.3], [-7.13, 3.61, 19.3], [-7.17, 2.53, 21.07], [-5.34, 1.44, 21.18], [-5.36, 4.02, 20.99], [-5.36, 5.11, 22.75], [-7.3, 1.01, 22.75], [-6.94, 3.6, 22.94], [-7.01, 2.28, 24.55], [-5.34, 1.1, 24.43], [-5.28, 3.61, 25.01], [-3.56, 2.05, 7.01], [-1.78, 0.91, 6.67], [-1.78, 3.34, 6.73], [-1.78, 4.68, 8.27], [-3.56, 0.69, 8.52], [-3.57, 3.31, 8.56], [-3.56, 2.52, 10.5], [-1.78, 1.57, 10.49], [-1.78, 4.14, 10.33], [-1.78, 0.0, 12.17], [-3.56, 1.04, 12.17], [-3.56, 3.61, 12.17], [-3.56, 2.58, 13.95], [-1.78, 1.54, 13.95], [-1.78, 4.11, 13.95], [-1.78, 0.0, 15.73], [-3.56, 1.04, 15.73], [-3.56, 3.61, 15.73], [-3.56, 2.58, 17.52], [-1.78, 1.54, 17.52], [-1.78, 4.11, 17.52], [-1.78, 0.0, 19.3], [-3.56, 1.04, 19.3], [-3.56, 3.61, 19.3], [-3.51, 2.54, 21.06], [-1.71, 1.56, 21.03], [-1.85, 4.13, 21.14], [-1.79, 4.8, 23.11], [-3.41, 0.98, 22.8], [-3.74, 3.59, 22.89], [-3.64, 2.25, 24.51], [-2.05, 0.87, 24.98], [-1.85, 3.41, 24.55], [-0.0, 2.05, 7.01], [-8.91, 0.91, 6.67], [-8.91, 3.34, 6.73], [-8.91, 4.68, 8.27], [-10.69, 0.69, 8.52], [-0.0, 3.31, 8.56], [-10.69, 2.52, 10.5], [-8.91, 1.57, 10.49], [-8.91, 4.14, 10.33], [-8.91, 0.0, 12.17], [0.0, 1.04, 12.17], [0.0, 3.61, 12.17], [0.0, 2.58, 13.95], [-8.91, 1.54, 13.95], [-8.91, 4.11, 13.95], [-8.91, 0.0, 15.73], [0.0, 1.04, 15.73], [0.0, 3.61, 15.73], [0.0, 2.58, 17.52], [-8.91, 1.54, 17.52], [-8.91, 4.11, 17.52], [-8.91, 0.0, 19.3], [0.0, 1.04, 19.3], [0.0, 3.61, 19.3], [-10.68, 2.59, 21.01], [-8.96, 1.59, 20.93], [-8.86, 4.14, 21.2], [-8.84, 4.72, 23.21], [-10.61, 0.72, 23.44], [-0.06, 3.4, 22.89], [-0.19, 2.22, 24.75], [-8.07, 0.52, 25.1], [-8.96, 3.16, 24.53], [-10.3, 0.95, 44.38], [-7.63, 3.43, 44.37], [-7.97, 1.15, 44.53], [-5.29, 3.23, 44.53], [-8.9, 4.46, 42.82], [-6.23, 5.07, 42.82], [-10.52, 3.48, 42.62], [-7.85, 0.89, 42.62], [-6.83, 2.49, 42.35], [-9.5, 1.89, 42.35], [-5.42, 0.94, 40.63], [-8.1, 3.43, 40.63], [-7.77, 0.56, 40.63], [-10.44, 3.82, 40.63], [-9.45, 1.93, 39.01], [-6.78, 2.44, 39.01], [-7.86, 0.9, 38.71], [-10.53, 3.48, 38.71], [-6.27, 5.03, 38.41], [-8.94, 4.51, 38.41], [-10.3, 0.85, 36.76], [-7.62, 3.54, 36.76], [-7.96, 1.27, 36.76], [-5.28, 3.12, 36.76], [-8.94, 4.51, 35.11], [-6.27, 5.03, 35.11], [-10.53, 3.48, 34.81], [-7.86, 0.9, 34.81], [-6.78, 2.45, 34.51], [-9.45, 1.93, 34.51], [-5.42, 0.96, 32.87], [-8.1, 3.42, 32.86], [-7.76, 0.53, 32.87], [-10.44, 3.84, 32.86], [-9.45, 1.92, 31.26], [-6.77, 2.46, 31.2], [-7.85, 0.91, 30.87], [-10.55, 3.48, 31.03], [-6.25, 5.03, 30.58], [-8.95, 4.49, 30.62], [-10.29, 0.78, 29.07], [-7.52, 3.53, 28.98], [-8.01, 1.32, 28.98], [-5.2, 3.1, 28.93], [-9.02, 4.51, 27.55], [-6.4, 4.94, 27.37], [-10.46, 3.41, 27.41], [-7.92, 0.81, 26.95], [-6.89, 2.38, 26.65], [-9.69, 1.89, 26.62], [-4.96, 0.95, 44.38], [-2.28, 3.43, 44.37], [-2.62, 1.15, 44.53], [-10.64, 3.23, 44.53], [-3.56, 4.46, 42.82], [-0.89, 5.07, 42.82], [-5.17, 3.48, 42.62], [-2.5, 0.89, 42.62], [-1.48, 2.49, 42.35], [-4.16, 1.89, 42.35], [-0.08, 0.94, 40.63], [-2.75, 3.43, 40.63], [-2.42, 0.56, 40.63], [-5.1, 3.82, 40.63], [-4.1, 1.93, 39.01], [-1.43, 2.44, 39.01], [-2.51, 0.9, 38.71], [-5.19, 3.48, 38.71], [-0.92, 5.03, 38.41], [-3.6, 4.51, 38.41], [-4.95, 0.85, 36.76], [-2.27, 3.54, 36.76], [-2.61, 1.27, 36.76], [-10.63, 3.12, 36.76], [-3.6, 4.51, 35.11], [-0.92, 5.03, 35.11], [-5.19, 3.48, 34.81], [-2.51, 0.9, 34.81], [-1.43, 2.45, 34.51], [-4.11, 1.93, 34.51], [-0.08, 0.96, 32.87], [-2.75, 3.42, 32.86], [-2.41, 0.53, 32.87], [-5.09, 3.84, 32.86], [-4.1, 1.92, 31.21], [-1.43, 2.43, 31.27], [-2.52, 0.9, 30.91], [-5.17, 3.47, 30.89], [-0.92, 5.01, 30.66], [-3.58, 4.49, 30.64], [-4.95, 0.85, 28.87], [-2.42, 3.53, 28.9], [-2.59, 1.25, 28.96], [-10.69, 3.0, 29.11], [-3.69, 4.66, 27.26], [-0.95, 4.91, 27.44], [-5.15, 3.57, 26.89], [-2.34, 0.91, 27.0], [-1.33, 2.46, 26.81], [-3.94, 2.06, 26.61]], "relaxed_positions_A": [[-7.13, 2.05, 7.01], [-5.35, 0.91, 6.67], [-5.35, 3.34, 6.73], [-5.35, 4.68, 8.27], [-7.13, 0.69, 8.52], [-7.13, 3.31, 8.56], [-7.13, 2.52, 10.5], [-5.35, 1.57, 10.49], [-5.35, 4.14, 10.33], [-5.35, 0.0, 12.17], [-7.13, 1.04, 12.17], [-7.13, 3.61, 12.17], [-7.13, 2.58, 13.95], [-5.35, 1.54, 13.95], [-5.35, 4.11, 13.95], [-5.35, 0.0, 15.73], [-7.13, 1.04, 15.73], [-7.13, 3.61, 15.73], [-7.13, 2.58, 17.52], [-5.35, 1.54, 17.52], [-5.35, 4.11, 17.52], [-5.35, 0.0, 19.3], [-7.13, 1.04, 19.3], [-7.13, 3.61, 19.3], [-7.17, 2.53, 21.08], [-5.34, 1.46, 21.17], [-5.36, 4.02, 20.98], [-5.35, 5.11, 22.74], [-7.3, 1.01, 22.75], [-6.93, 3.61, 22.94], [-7.01, 2.28, 24.56], [-5.34, 1.11, 24.41], [-5.27, 3.6, 25.0], [-3.56, 2.05, 7.01], [-1.78, 0.91, 6.67], [-1.78, 3.34, 6.73], [-1.78, 4.68, 8.27], [-3.56, 0.69, 8.52], [-3.57, 3.31, 8.56], [-3.56, 2.52, 10.5], [-1.78, 1.57, 10.49], [-1.78, 4.14, 10.33], [-1.78, 0.0, 12.17], [-3.56, 1.04, 12.17], [-3.56, 3.61, 12.17], [-3.56, 2.58, 13.95], [-1.78, 1.54, 13.95], [-1.78, 4.11, 13.95], [-1.78, 0.0, 15.73], [-3.56, 1.04, 15.73], [-3.56, 3.61, 15.73], [-3.56, 2.58, 17.52], [-1.78, 1.54, 17.52], [-1.78, 4.11, 17.52], [-1.78, 0.0, 19.3], [-3.56, 1.04, 19.3], [-3.56, 3.61, 19.3], [-3.51, 2.54, 21.07], [-1.71, 1.56, 21.02], [-1.84, 4.13, 21.14], [-1.79, 4.8, 23.12], [-3.41, 0.99, 22.78], [-3.75, 3.59, 22.89], [-3.64, 2.24, 24.51], [-2.05, 0.87, 24.97], [-1.85, 3.4, 24.54], [-0.0, 2.05, 7.01], [-8.91, 0.91, 6.67], [-8.91, 3.34, 6.73], [-8.91, 4.68, 8.27], [-10.69, 0.69, 8.52], [-0.0, 3.31, 8.56], [-10.69, 2.52, 10.5], [-8.91, 1.57, 10.49], [-8.91, 4.14, 10.33], [-8.91, 0.0, 12.17], [0.0, 1.04, 12.17], [0.0, 3.61, 12.17], [0.0, 2.58, 13.95], [-8.91, 1.54, 13.95], [-8.91, 4.11, 13.95], [-8.91, 0.0, 15.73], [0.0, 1.04, 15.73], [0.0, 3.61, 15.73], [0.0, 2.58, 17.52], [-8.91, 1.54, 17.52], [-8.91, 4.11, 17.52], [-8.91, 0.0, 19.3], [0.0, 1.04, 19.3], [0.0, 3.61, 19.3], [-10.68, 2.59, 21.01], [-8.96, 1.59, 20.93], [-8.86, 4.14, 21.2], [-8.84, 4.72, 23.21], [-10.61, 0.72, 23.43], [-0.06, 3.4, 22.9], [-0.18, 2.21, 24.75], [-8.07, 0.52, 25.09], [-8.96, 3.15, 24.52], [-10.3, 0.95, 44.38], [-7.63, 3.43, 44.38], [-7.97, 1.15, 44.54], [-5.29, 3.23, 44.54], [-8.91, 4.46, 42.82], [-6.23, 5.07, 42.82], [-10.52, 3.48, 42.62], [-7.85, 0.89, 42.63], [-6.83, 2.49, 42.36], [-9.5, 1.88, 42.36], [-5.42, 0.94, 40.63], [-8.1, 3.43, 40.63], [-7.77, 0.56, 40.64], [-10.44, 3.81, 40.64], [-9.45, 1.93, 39.01], [-6.78, 2.44, 39.01], [-7.86, 0.9, 38.71], [-10.53, 3.48, 38.71], [-6.27, 5.02, 38.41], [-8.94, 4.5, 38.42], [-10.3, 0.85, 36.76], [-7.62, 3.54, 36.76], [-7.96, 1.27, 36.76], [-5.28, 3.12, 36.76], [-8.94, 4.5, 35.11], [-6.27, 5.02, 35.12], [-10.53, 3.48, 34.82], [-7.86, 0.9, 34.82], [-6.78, 2.44, 34.52], [-9.45, 1.93, 34.52], [-5.42, 0.95, 32.87], [-8.1, 3.41, 32.87], [-7.76, 0.53, 32.87], [-10.44, 3.84, 32.87], [-9.45, 1.92, 31.27], [-6.77, 2.46, 31.2], [-7.85, 0.9, 30.87], [-10.54, 3.47, 31.03], [-6.25, 5.03, 30.58], [-8.94, 4.48, 30.61], [-10.29, 0.77, 29.06], [-7.51, 3.53, 28.98], [-8.01, 1.32, 28.98], [-5.19, 3.1, 28.93], [-9.01, 4.51, 27.55], [-6.39, 4.94, 27.37], [-10.45, 3.4, 27.41], [-7.92, 0.8, 26.94], [-6.88, 2.38, 26.65], [-9.69, 1.87, 26.62], [-4.96, 0.95, 44.38], [-2.28, 3.43, 44.38], [-2.62, 1.15, 44.54], [-10.64, 3.23, 44.54], [-3.56, 4.46, 42.82], [-0.89, 5.07, 42.82], [-5.17, 3.48, 42.62], [-2.5, 0.89, 42.63], [-1.48, 2.49, 42.36], [-4.16, 1.88, 42.36], [-0.08, 0.94, 40.63], [-2.75, 3.43, 40.63], [-2.42, 0.56, 40.64], [-5.1, 3.81, 40.64], [-4.11, 1.93, 39.01], [-1.43, 2.44, 39.01], [-2.51, 0.9, 38.71], [-5.19, 3.48, 38.71], [-0.92, 5.02, 38.41], [-3.6, 4.5, 38.42], [-4.95, 0.85, 36.76], [-2.27, 3.54, 36.76], [-2.61, 1.27, 36.76], [-10.63, 3.12, 36.76], [-3.6, 4.5, 35.11], [-0.92, 5.02, 35.12], [-5.19, 3.48, 34.82], [-2.51, 0.9, 34.82], [-1.43, 2.44, 34.52], [-4.11, 1.93, 34.52], [-0.08, 0.95, 32.87], [-2.75, 3.41, 32.87], [-2.41, 0.53, 32.87], [-5.09, 3.84, 32.87], [-4.1, 1.91, 31.21], [-1.43, 2.43, 31.27], [-2.52, 0.9, 30.92], [-5.17, 3.47, 30.9], [-0.91, 5.0, 30.66], [-3.57, 4.49, 30.64], [-4.94, 0.85, 28.87], [-2.42, 3.53, 28.89], [-2.57, 1.25, 28.95], [-10.69, 2.98, 29.11], [-3.69, 4.66, 27.25], [-0.95, 4.9, 27.43], [-5.14, 3.57, 26.89], [-2.34, 0.9, 27.0], [-1.32, 2.46, 26.78], [-3.93, 2.06, 26.6]], "largest_force_eV_per_A": 0.058}, "notes_on_the_results": {"warnings": ["In the slab of CaTiO₃, the elements' potentials have shifted from the bulk's by amounts that differ by 0.33 eV, and their mean places its edges.", "The joined cell has rearranged, moving an atom of O in HfO₂ by 1.4 Å, and another search could end elsewhere."]}, "run_times": ["structure search with the learned potential PET-MAD and D3 (199 atoms): 427 s on 16 vCPUs (AMD EPYC).", "r²SCAN+rVV10 potentials and edges of a bulk crystal in our DFT code, 2 runs (6 to 20 atoms): 4 to 10 s each on 16 vCPUs (AMD EPYC).", "HSE06 band edges of a bulk crystal in our DFT code (6 atoms): 7 s on 16 vCPUs (AMD EPYC).", "HSE06 band edges of a bulk crystal in our DFT code (20 atoms): 12 s on 60 vCPUs (AMD EPYC).", "r²SCAN+rVV10 relaxation of a slab in our DFT code, 5 runs (99 to 199 atoms): 59 to 515 s each on 16 vCPUs (AMD EPYC).", "r²SCAN+rVV10 single point of a slab in our DFT code, 5 runs (99 to 199 atoms): 33 to 360 s each on 16 vCPUs (AMD EPYC, Intel Xeon)."]}